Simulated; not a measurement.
{"material": "amorphous Si₆₀Sr₄₀ oxynitride with 37% N", "family": "silicate, aluminate and oxynitride glasses", "design": {"Al": 0, "Mg": 0, "Sr": 40, "La": 0, "Y": 0, "Sc": 0, "Ta": 0, "Ti": 0, "nitrogen": 37}, "nominal_atomic_percent": {"Si": 25.53, "Sr": 17.02, "O": 36.19, "N": 21.26}, "method": "One small cell of this glass, which a learned potential quenched from the melt. r²SCAN in the DFT code relaxed the atoms without spin, in a cell whose volume the potential had set, and HSE06 was run on the result. A gap lies between a cell's highest filled and lowest empty levels at Γ, so tail and defect states count. The formation energy is from the elements' crystals and O₂ and N₂ molecules, with no correction. The quench is many orders of magnitude faster than any real melt's, and the glass has no hydrogen or pores, so a deposited film may be denser or lighter. This composition may crystallise, unmix or lose nitrogen when it is really melted.", "check_against_measurements": "None of these values has been checked against measurements.", "atoms_in_the_cell": {"N": 18, "O": 29, "Si": 21, "Sr": 14}, "shows_crystalline_order": false, "formation_energy_ev_per_atom": -2.332, "r2scan_gap_ev": 3.027, "hse06_gap_ev": 3.859, "relaxation": {"converged": true, "steps": 7, "energy_change_ev": -0.139, "largest_force_left_ev_per_angstrom": 0.034}, "structure_from_the_learned_potential": {"cubic_cell_side_angstrom": 10.594, "positions_angstrom": {"N": [[2.957, 7.472, 10.545], [5.999, 0.738, 1.962], [5.908, 1.809, 4.657], [7.957, 5.902, 7.079], [9.754, 3.83, 6.866], [0.228, 6.524, 6.539], [1.544, 6.722, 4.066], [7.877, 10.241, 3.985], [5.399, 8.653, 1.003], [4.95, 9.823, 3.658], [9.717, 8.149, 4.198], [7.689, 1.647, 6.845], [3.253, 10.032, 9.285], [0.992, 7.948, 8.979], [8.634, 1.634, 2.017], [3.008, 7.748, 7.545], [9.634, 1.986, 4.732], [0.17, 0.246, 3.357]], "O": [[4.057, 7.092, 5.16], [3.974, 5.24, 7.051], [1.937, 1.46, 5.342], [1.318, 2.808, 3.202], [5.221, 0.169, 6.838], [5.158, 3.511, 0.23], [9.6, 5.444, 4.731], [10.259, 1.527, 7.469], [8.017, 9.716, 1.215], [7.689, 7.643, 10.422], [3.649, 7.181, 2.54], [9.856, 3.236, 9.534], [3.36, 10.433, 1.457], [5.246, 2.727, 7.207], [0.086, 7.472, 0.773], [3.56, 4.813, 3.98], [5.65, 7.423, 7.284], [7.409, 0.859, 10.12], [1.6, 3.347, 7.99], [7.558, 4.624, 0.544], [7.998, 8.645, 7.677], [5.149, 6.009, 0.648], [1.01, 10.513, 0.287], [1.16, 5.35, 10.229], [1.06, 9.134, 6.481], [6.01, 4.357, 2.653], [7.43, 7.671, 2.648], [7.22, 7.859, 5.244], [2.704, 1.902, 10.439]], "Si": [[7.135, 8.312, 1.161], [4.188, 6.801, 6.8], [6.006, 4.637, 1.044], [6.212, 0.389, 3.767], [1.257, 6.929, 10.409], [2.725, 8.468, 9.117], [2.583, 0.283, 0.019], [9.14, 2.27, 6.349], [4.283, 7.319, 1.044], [0.036, 3.034, 8.151], [8.086, 8.45, 3.964], [9.145, 0.798, 3.431], [7.502, 0.722, 1.136], [6.048, 1.528, 6.361], [4.872, 10.005, 2.0], [9.413, 5.442, 6.425], [0.032, 6.856, 4.734], [3.164, 6.38, 3.903], [0.798, 1.588, 4.173], [1.219, 7.75, 7.276], [7.287, 7.435, 6.843]], "Sr": [[9.458, 9.946, 6.181], [3.407, 9.657, 5.499], [6.039, 9.642, 8.868], [1.734, 4.174, 5.528], [4.061, 2.642, 2.466], [0.397, 2.259, 0.92], [9.121, 5.789, 9.805], [8.387, 3.986, 2.915], [1.116, 8.803, 2.468], [3.097, 1.454, 7.709], [7.095, 2.955, 9.084], [5.589, 4.367, 5.329], [9.612, 9.391, 9.922], [3.302, 4.449, 9.445]]}}, "structure_relaxed_by_dft": {"cubic_cell_side_angstrom": 10.594, "positions_angstrom": {"N": [[2.967, 7.466, 10.57], [5.964, 0.748, 1.974], [5.88, 1.813, 4.656], [7.943, 5.917, 7.078], [9.744, 3.836, 6.873], [0.213, 6.552, 6.542], [1.554, 6.711, 4.097], [7.857, 10.251, 3.961], [5.406, 8.66, 1.014], [4.937, 9.823, 3.679], [9.728, 8.168, 4.205], [7.636, 1.667, 6.866], [3.294, 10.021, 9.292], [1.015, 7.955, 8.991], [8.595, 1.653, 2.012], [3.021, 7.722, 7.559], [9.597, 1.955, 4.746], [0.155, 0.301, 3.266]], "O": [[4.084, 7.069, 5.173], [4.091, 5.257, 7.099], [1.878, 1.428, 5.333], [1.229, 2.867, 3.238], [5.191, 0.168, 6.827], [5.179, 3.53, 0.246], [9.62, 5.453, 4.733], [10.23, 1.537, 7.469], [7.979, 9.749, 1.165], [7.709, 7.624, 10.444], [3.663, 7.139, 2.546], [9.886, 3.229, 9.558], [3.336, 10.402, 1.487], [5.186, 2.715, 7.202], [0.093, 7.417, 0.771], [3.544, 4.796, 3.993], [5.681, 7.481, 7.29], [7.311, 0.919, 10.111], [1.606, 3.326, 7.963], [7.582, 4.621, 0.555], [8.038, 8.672, 7.672], [5.2, 6.015, 0.669], [1.023, 10.456, 0.268], [1.195, 5.337, 10.168], [1.093, 9.12, 6.484], [6.06, 4.346, 2.666], [7.466, 7.701, 2.637], [7.235, 7.881, 5.244], [2.709, 1.863, 10.473]], "Si": [[7.143, 8.321, 1.16], [4.237, 6.815, 6.814], [6.04, 4.632, 1.067], [6.192, 0.402, 3.761], [1.282, 6.906, 10.405], [2.744, 8.455, 9.129], [2.593, 0.247, 0.029], [9.092, 2.27, 6.361], [4.312, 7.306, 1.059], [0.031, 3.032, 8.15], [8.091, 8.47, 3.965], [9.117, 0.798, 3.411], [7.452, 0.76, 1.122], [6.005, 1.536, 6.356], [4.855, 9.995, 2.018], [9.408, 5.45, 6.432], [0.034, 6.876, 4.748], [3.174, 6.37, 3.922], [0.748, 1.604, 4.168], [1.224, 7.741, 7.289], [7.311, 7.473, 6.837]], "Sr": [[9.522, 9.976, 6.151], [3.416, 9.619, 5.491], [6.034, 9.685, 8.849], [1.668, 4.177, 5.471], [4.105, 2.647, 2.455], [0.387, 2.16, 0.955], [9.154, 5.784, 9.835], [8.443, 3.99, 2.928], [1.085, 8.811, 2.456], [3.026, 1.393, 7.647], [7.094, 3.005, 9.055], [5.6, 4.376, 5.308], [9.617, 9.356, 9.9], [3.322, 4.405, 9.393]]}}, "run_times": ["a learned potential's quench at 7 K/ps in LAMMPS, 4 melts to a run, 4 runs (397 to 404 atoms): 2,644 to 3,862 s each on 4 vCPUs (AMD EPYC, Intel Xeon).", "a learned potential's quench of 6 small cells in LAMMPS (82 atoms): 205 s on 4 vCPUs (AMD EPYC).", "r²SCAN relaxation, 6 runs (78 to 82 atoms): 17 to 93 s each on 16 vCPUs (AMD EPYC, Intel Xeon).", "r²SCAN single point, 6 runs (78 to 82 atoms): 7 to 28 s each on 16 vCPUs (AMD EPYC, Intel Xeon).", "HSE06 single point, 6 runs (78 to 82 atoms): 12 to 22 s each on 16 vCPUs (AMD EPYC, Intel Xeon)."]}